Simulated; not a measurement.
{"material": "amorphous Al₅₁Si₄₉ oxynitride with 28% N", "family": "silicate, aluminate and oxynitride glasses", "design": {"Al": 51, "Mg": 0, "Sr": 0, "La": 0, "Y": 0, "Sc": 0, "Ta": 0, "Ti": 0, "nitrogen": 28}, "nominal_atomic_percent": {"Al": 20.15, "Si": 19.36, "O": 43.55, "N": 16.94}, "method": "One small cell of this glass, which a learned potential quenched from the melt. r²SCAN in the DFT code relaxed the atoms without spin, in a cell whose volume the potential had set, and HSE06 was run on the result. A gap lies between a cell's highest filled and lowest empty levels at Γ, so tail and defect states count. The formation energy is from the elements' crystals and O₂ and N₂ molecules, with no correction. The quench is many orders of magnitude faster than any real melt's, and the glass has no hydrogen or pores, so a deposited film may be denser or lighter. This composition may crystallise, unmix or lose nitrogen when it is really melted.", "check_against_measurements": "None of these values has been checked against measurements.", "atoms_in_the_cell": {"Al": 16, "N": 14, "O": 35, "Si": 16}, "shows_crystalline_order": false, "formation_energy_ev_per_atom": -2.395, "r2scan_gap_ev": 3.379, "hse06_gap_ev": 4.318, "relaxation": {"converged": true, "steps": 6, "energy_change_ev": -0.137, "largest_force_left_ev_per_angstrom": 0.024}, "structure_from_the_learned_potential": {"cubic_cell_side_angstrom": 9.939, "positions_angstrom": {"Al": [[2.304, 4.928, 6.239], [3.76, 0.39, 4.139], [9.888, 4.952, 2.187], [5.362, 1.728, 9.782], [7.625, 7.05, 1.176], [4.187, 3.689, 3.96], [0.471, 0.084, 4.665], [8.088, 8.287, 5.783], [4.982, 6.742, 9.741], [6.796, 8.942, 8.759], [7.237, 4.661, 0.324], [1.893, 5.87, 9.487], [5.516, 5.836, 4.893], [2.773, 5.805, 2.086], [3.255, 2.429, 1.705], [8.332, 1.335, 6.817]], "N": [[4.432, 0.484, 5.845], [2.449, 4.785, 8.118], [7.231, 9.643, 6.997], [0.283, 8.702, 1.493], [0.855, 7.233, 8.913], [0.047, 3.303, 2.955], [9.404, 0.623, 3.188], [9.734, 5.572, 3.92], [7.509, 8.228, 2.522], [6.439, 4.978, 6.274], [1.408, 6.49, 5.984], [1.683, 1.407, 1.623], [9.652, 8.295, 4.393], [0.016, 0.889, 6.222]], "O": [[8.422, 2.268, 8.244], [3.411, 6.368, 0.477], [6.688, 9.65, 4.49], [4.571, 1.039, 1.245], [3.802, 2.031, 3.514], [1.324, 3.708, 5.421], [6.214, 6.029, 0.819], [6.717, 2.956, 0.26], [8.567, 3.502, 5.313], [5.053, 5.066, 8.619], [1.525, 8.832, 6.849], [2.334, 1.164, 7.717], [5.983, 3.876, 4.103], [2.089, 9.741, 3.735], [8.219, 8.099, 9.727], [6.705, 7.349, 5.139], [3.479, 4.186, 2.404], [1.311, 5.27, 1.13], [9.04, 7.528, 6.995], [6.975, 0.59, 9.751], [8.508, 5.466, 1.268], [6.782, 1.999, 5.931], [2.059, 6.842, 3.314], [5.343, 8.5, 0.321], [9.099, 2.039, 0.85], [3.842, 4.951, 5.175], [4.211, 2.895, 7.262], [3.955, 3.003, 9.879], [4.862, 0.712, 8.443], [0.184, 9.85, 8.87], [4.828, 9.22, 3.044], [7.682, 5.074, 8.653], [5.237, 6.796, 3.419], [2.94, 8.939, 1.294], [6.064, 7.212, 8.23]], "Si": [[4.487, 9.351, 1.417], [6.136, 0.396, 5.861], [0.808, 6.816, 4.406], [6.212, 8.153, 3.67], [1.674, 9.678, 2.001], [3.817, 3.927, 8.489], [9.043, 8.928, 2.823], [7.968, 1.892, 9.708], [0.705, 7.423, 7.194], [6.959, 3.625, 5.425], [0.008, 3.975, 4.514], [0.094, 1.85, 2.18], [9.889, 8.44, 9.722], [3.889, 1.264, 7.281], [6.459, 5.618, 7.797], [0.989, 0.295, 7.465]]}}, "structure_relaxed_by_dft": {"cubic_cell_side_angstrom": 9.939, "positions_angstrom": {"Al": [[2.288, 4.926, 6.238], [3.761, 0.392, 4.135], [9.869, 4.956, 2.191], [5.378, 1.717, 9.788], [7.617, 7.036, 1.19], [4.178, 3.705, 3.959], [0.486, 0.063, 4.682], [8.126, 8.277, 5.794], [4.977, 6.729, 9.74], [6.845, 8.93, 8.726], [7.229, 4.659, 0.3], [1.878, 5.853, 9.489], [5.532, 5.845, 4.883], [2.753, 5.824, 2.089], [3.248, 2.437, 1.699], [8.356, 1.372, 6.782]], "N": [[4.42, 0.492, 5.852], [2.47, 4.786, 8.118], [7.245, 9.653, 6.969], [0.273, 8.687, 1.5], [0.863, 7.225, 8.922], [0.04, 3.31, 2.945], [9.462, 0.605, 3.181], [9.693, 5.582, 3.912], [7.518, 8.213, 2.538], [6.454, 4.999, 6.267], [1.363, 6.463, 5.991], [1.677, 1.425, 1.622], [9.65, 8.293, 4.41], [0.037, 0.875, 6.231]], "O": [[8.415, 2.268, 8.234], [3.405, 6.365, 0.473], [6.643, 9.696, 4.454], [4.581, 1.03, 1.248], [3.809, 2.038, 3.517], [1.329, 3.717, 5.383], [6.206, 6.021, 0.822], [6.739, 2.944, 0.229], [8.572, 3.477, 5.312], [5.095, 5.043, 8.637], [1.547, 8.818, 6.883], [2.327, 1.159, 7.739], [5.985, 3.919, 4.097], [2.093, 9.75, 3.742], [8.222, 8.086, 9.736], [6.712, 7.384, 5.136], [3.464, 4.193, 2.406], [1.306, 5.266, 1.14], [9.043, 7.565, 7.04], [6.983, 0.573, 9.729], [8.492, 5.452, 1.255], [6.776, 2.011, 5.924], [2.045, 6.827, 3.336], [5.318, 8.483, 0.337], [9.101, 2.003, 0.837], [3.849, 4.963, 5.177], [4.207, 2.89, 7.267], [3.981, 3.003, 9.879], [4.866, 0.722, 8.44], [0.162, 9.834, 8.88], [4.794, 9.207, 3.036], [7.716, 5.096, 8.65], [5.232, 6.813, 3.428], [2.908, 8.965, 1.288], [6.054, 7.213, 8.228]], "Si": [[4.459, 9.346, 1.414], [6.127, 0.407, 5.851], [0.781, 6.807, 4.414], [6.209, 8.172, 3.677], [1.646, 9.703, 2.013], [3.831, 3.927, 8.491], [9.049, 8.921, 2.833], [7.981, 1.864, 9.693], [0.711, 7.41, 7.208], [6.966, 3.641, 5.408], [0.0, 3.992, 4.498], [0.092, 1.864, 2.177], [9.902, 8.418, 9.736], [3.874, 1.267, 7.293], [6.487, 5.612, 7.797], [0.989, 0.273, 7.485]]}}, "run_times": ["a learned potential's quench at 7 K/ps in LAMMPS, 4 melts to a run, 4 runs (400 to 402 atoms): 5,157 to 5,577 s each on 4 vCPUs (AMD EPYC).", "a learned potential's quench of 6 small cells in LAMMPS (81 atoms): 384 s on 4 vCPUs (AMD EPYC).", "r²SCAN relaxation, 6 runs (81 atoms): 18 to 48 s each on 16 vCPUs (AMD EPYC).", "r²SCAN single point, 6 runs (81 atoms): 6 to 10 s each on 16 vCPUs (AMD EPYC).", "HSE06 single point, 6 runs (81 atoms): 12 to 24 s each on 16 vCPUs (AMD EPYC, Intel Xeon)."]}